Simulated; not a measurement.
{"formula": "RbSnCl2F", "space_group": "P2_1/m", "property": "effective masses", "method": {"name": "r²SCAN+rVV10 without spin–orbit coupling or phonons, as the bare bands' conductivity masses, averaged over each edge's carriers at 300 K", "program": "The DFT code and BoltzTraP2 26.3.1", "known_error": "In our tests against HSE06 with spin–orbit coupling, r²SCAN's mean masses were 8% off for the electrons of 12 semiconductors and 13% off for the holes of nine, which were mostly too light."}, "notes": ["A carrier's mass is the harmonic mean over directions.", "The distance to the next band is the least at one k-point, among the states within 0.1 eV of the edge.", "Spin–orbit coupling on its heavy atoms can change the masses markedly.", "Coordinates of k are in the reciprocal axes of the conventional cell.", "The remaining notes are on the crystal's structure and ground state.", "The gap of a halide in r²SCAN+rVV10 is typically 25 to 35% too narrow, by our tests."], "values": {"electron_mass_mₑ": 0.69, "electron_masses_by_direction_mₑ": {"along b": 0.36, "at 17° from c": 0.96, "at 17° from the normal to the bc plane": 1.9}, "electron_density_of_states_mass_mₑ": 0.82, "effective_density_of_conduction_states_at_300_K_per_cm3": 1.9e+19, "conduction_bottom_at": "zone-boundary point k = (0.5, 0, −0.5)", "distance_to_the_next_conduction_band_eV": 0.51, "hole_mass_mₑ": 1.7, "hole_masses_by_direction_mₑ": {"along b": 0.83, "at 12° from [10−1]": 2.5, "at 13° from [101]": 8.1}, "hole_density_of_states_mass_mₑ": 3.7, "effective_density_of_valence_states_at_300_K_per_cm3": 1.8e+20, "valence_top_at": "near k = (0.49, 0.24, −0.51)", "distance_to_the_next_valence_band_eV": 0.26}, "structure": {"cell": {"a": 7.964, "b": 4.156, "c": 7.996, "beta": 106.48}, "sites": [["Rb", "2e", 0.1624, 0.25, 0.3471], ["Sn", "2e", 0.64, 0.25, 0.1684], ["Cl", "2e", 0.1455, 0.25, 0.8964], ["Cl", "2e", 0.5171, 0.25, 0.6884], ["F", "2e", 0.8209, 0.25, 0.4069]], "relaxed_in": "r²SCAN+rVV10", "starting_structure": "a guess, made by putting other elements into another crystal's structure, and relaxing or resizing it with learned potentials"}, "ground_state": {"method": "r²SCAN+rVV10", "program": "dft", "energy_above_hull_meV_per_atom": 0, "magnetic_order": "none"}, "notes_on_the_results": {"notes": ["The remaining notes are on the crystal's structure and ground state.", "The crystal's relaxation began in space group P-1 with 10 atoms in the primitive cell, and ended within 0.03 Å of the higher symmetry of space group P2_1/m."]}, "run_times": {"this_property": ["r²SCAN+rVV10 single point with band energies, 5 runs (10 atoms, 36 k-points): from 6 s (bands at 121 k-points) to 16 s (bands at 320 k-points) on 16 vCPUs, summing to 51 s.", "r²SCAN+rVV10 single point with band energies (10 atoms, 36 k-points, bands at 1 k-point): 15 s on 4 vCPUs (Intel Xeon).", "BoltzTraP2, band interpolation and Boltzmann transport (10 atoms, 4 bands, 619 irreducible k-points): 14 s on 4 vCPUs (AMD EPYC).", "Together these used 16 vCPU-minutes."]}}